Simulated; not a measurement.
{"property": "migration barrier, by several methods", "host": "InGaAs2", "host_structure": "ordered zinc-blende", "defect": "interstitial Ru", "charge": 1, "unpaired_electrons": 1, "definition": "The highest point of the lowest path that was found on which the guest can travel without end in at least one direction, counted from the defect's lowest form (a form is a relaxed local minimum), at a fixed charge and spin. As for diffusion in equilibrium, the path needn't pass through that form, though a guest that starts there has to get out of it first. The guest may take a host atom's site while that atom stays beside it (within 3.3 Å for the lowest form, unless the path has a lower one, and about 4.7 Å on the way, or 0.3 Å more in the larger cell). It leaves out the energy to form the defect, and any trapping at others. That path is r²SCAN's, for travel within the (0 0 1) plane. A rough first look in r²SCAN tried the charges +2, +1 and 0. This one was taken as the lowest of those over part of the gap. It needn't be the stable one at a given Fermi level.", "in_every_method": "The structures are r²SCAN's, in fixed supercells on the host's r²SCAN lattice, and the other methods' values are at those. A method shares the doubts of those that it builds on. There is no zero-point, thermal or spin–orbit term, and the two functionals have no added dispersion term. The number of unpaired electrons is held. A charged cell has a uniform background, and no correction, which would nearly cancel in a barrier.", "check_against_measurements": "The measured barriers were of guests and vacancies, mostly in silicon, all under 2.1 eV, and none of a halogen. RPA+ and CCSD(T) came no nearer than r²SCAN. The search can miss a lower form or path, which no later method would mend, and a measured barrier can include trapping or be along a harder direction.", "methods": [{"method": "r²SCAN", "program": "dft", "how": "Plane-wave PAW DFT, on the host's r²SCAN lattice, with the supercell fixed and all atoms free. Forms were relaxed from many starts and joined by climbing-image elastic bands, in r²SCAN at 420 eV, in 64 sites with 2×2×2 k-points. The search then went on from its low forms and hops in 144 sites with one mean-value k-point. In all it took 208 relaxations and 65 bands in r²SCAN. r²SCAN's barrier is from single points on the deciding structures, at 520 eV with 2×2×2 k-points. Those runs were made earlier, and aren't among the times below.", "known_error": "It missed 20 measured barriers in covalent semiconductors by 0.11 eV on average (at worst 0.75 too low).", "doubts": ["Some of these results are doubtful; see the notes after them."], "barrier_eV": 0.48, "notes_on_the_results": {"doubts": ["The search reached its limit of time before it had tried every likely hop, so a lower path is likelier than usual."]}}, {"method": "HSE06", "program": "dft", "how": "r²SCAN's value, plus the change from r²SCAN to HSE06 in self-consistent single points, in 64 sites at 520 eV with 2×2×2 k-points.", "known_error": "It missed 20 measured barriers in covalent semiconductors by 0.14 eV on average (at worst 0.76 too low).", "barrier_eV": 0.57}, {"method": "RPA+ on r²SCAN's orbitals", "program": "dft", "how": "r²SCAN's value, plus the change from r²SCAN to exact exchange with random-phase correlation and a local short-range correction, evaluated once on r²SCAN's orbitals. That is for the whole cell of 64 sites at 500 eV, without the cores' correlation, at the one k-point (½, ½, 0).", "known_error": "It missed 19 measured barriers in covalent semiconductors by 0.11 eV on average (at worst 0.78 too low). Another k-point moved its change by up to 0.24 eV in a test with a small gap, and by 0.03 or less in four others.", "doubts": ["Some of these results are doubtful; see the notes after them."], "barrier_eV": 0.6, "each_run_with_its_scf": ["78.2 minutes on 60 vCPUs, with 36 GiB", "59.2 minutes on 60 vCPUs, with 36 GiB"], "notes_on_the_results": {"doubts": ["r²SCAN's gap at that k-point is only 0.45 eV in one structure, and the RPA is unsure at small gaps."]}}, {"method": "RPA+ on HSE06's orbitals", "program": "dft", "how": "HSE06's value, plus the change from HSE06 to exact exchange with random-phase correlation and a local short-range correction, evaluated once on HSE06's orbitals. That is for the whole cell of 64 sites at 500 eV, without the cores' correlation, at the one k-point (½, ½, 0).", "known_error": "It missed 20 measured barriers in covalent semiconductors by 0.11 eV on average (at worst 0.77 too low). Other k-points moved its change by up to 0.05 eV in five hops in Si and Ge.", "doubts": ["Some of these results are doubtful; see the notes after them."], "barrier_eV": 0.58, "each_run_with_its_scf": ["78.7 minutes on 60 vCPUs, with 66 GiB", "117.2 minutes on 60 vCPUs, with 66 GiB"], "notes_on_the_results": {"doubts": ["The program warned of gap_may_close, as given below."]}}, {"method": "CCSD(T) embedded in RPA+", "program": "dft", "how": "The value in RPA+ on HSE06's orbitals, plus the change when coupled cluster with singles, doubles and perturbative triples replaces it for a region around the defect, in the same cell and at the same k-point. It keeps about 8 to 11 virtual natural orbitals for each occupied one, with an MP2 correction for more. The rest of the crystal stays in RPA+.", "known_error": "It missed 20 measured barriers in covalent semiconductors by 0.11 eV on average (at worst 0.73 too low). A larger region or more virtual orbitals moved it by up to 0.03 eV in five simple closed-shell hops.", "why_null": "It wasn't run, since a region of whole shells, with all the nearest neighbours of the atoms that change, would have over about 33 occupied orbitals, the limit that was set for these machines' memory.", "barrier_eV": null}], "warnings_in_those_runs": {"gap_may_close": "In an SCF for embedding: The band gap may be spurious or overestimated because this calculation uses exact exchange with too few k-points."}, "structures": {"about": "r²SCAN's places in the smaller cell, in Å, of the atoms near the change, at the minimum and then at the saddle, where like atoms are paired by nearness. The saddle needn't lie beside the minimum, so the arrows needn't show a single hop, and an atom's periodic image may be nearer to the guest than the place that is shown.", "unit_cell_ang": [[4.153, 0.0, 0.0], [0.0, 4.153, 0.0], [0.0, 0.0, 5.924]], "supercell_ang": [[0.0, 0.0, 11.847], [8.305, 8.305, 5.924], [-8.305, 8.305, -5.924]], "atoms": ["Ru 0.00 0.00 0.00 → 0.59 0.42 0.49", "Ga 0.00 2.14 1.41 → -0.26 2.43 1.32", "As 2.03 2.00 -0.07 → 2.25 2.02 -0.19", "As 0.00 -0.01 2.74 → 0.01 -0.22 2.74", "Ga 0.00 -2.15 1.41 → -0.09 -2.24 1.33", "In 2.13 0.00 -1.85 → 2.16 -0.01 -1.91", "In -2.13 0.00 -1.85 → -1.96 -0.01 -1.63", "As -2.03 2.00 -0.07 → -2.21 2.14 -0.13", "As 2.03 -2.00 -0.07 → 2.02 -1.98 -0.08", "As -2.03 -2.00 -0.07 → -2.12 -2.12 -0.08"]}, "run_times": ["r²SCAN single point, in the DFT code, 2 runs (65 atoms): 89 to 121 s each on 16 vCPUs (AMD EPYC).", "HSE06 single point, in the DFT code, 2 runs (65 atoms): 514 to 999 s each on 16 vCPUs (AMD EPYC).", "RPA+ single point on r²SCAN's orbitals, in the DFT code, 2 runs (65 atoms): 3,552 to 4,696 s each on 60 vCPUs (Intel Xeon).", "RPA+ single point on HSE06's orbitals, in the DFT code, 2 runs (65 atoms): 4,722 to 7,033 s each on 60 vCPUs (Intel Xeon)."]}